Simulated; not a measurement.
{"title": "C dissolved in CoTi, between its sites and at its vacancies", "series": ["C in intermetallic compounds, at vacancies", "C in intermetallic compounds, between the sites", "Light impurities in CoTi, at Co vacancies", "Light impurities in CoTi, at Ti vacancies", "Light impurities in CoTi, between the sites"], "method": "Plane-wave PAW DFT in VASP 6.6.1, in a neutral periodic cell of the ideal crystal, of fixed size, with no spin–orbit coupling. The supercells have no spin, though PBEsol tested the guest's main structures for a moment. The learned potentials PET-OMat-S 1.0 and PET-MAD-S 1.6 proposed structures and shaped the optimiser's steps, and give none of the values. r²SCAN relaxed them with quicker settings: a coarse 2×2×2 k-mesh, a smearing of 0.2 eV, a cutoff of 400 eV, and softer PAW datasets, some with fewer semicore shells. Those also gave the guest's force constants, by central differences with the host held still. Its final energies are single points at 500 eV, with the recommended or harder datasets, on a 5×5×5 mesh in the coarse mesh's density (Harris's energy), extrapolated from a smearing of 0.1 eV to none. For those each structure was given any symmetry that it had within 0.1 Å, and stretched to those datasets' lattice, which was relaxed at 800 eV. r²SCAN+rVV10, PBEsol and RPBE gave single points at those structures on the coarse mesh, stretched to each one's own lattice (for r²SCAN+rVV10 only to first order, by the pressure), and take r²SCAN's correction for the mesh and its force constants. Each relaxed its own gases and elements.", "search": "Each potential relaxed the guest from starts all over the crystal and within 2.8 Å of each vacancy, and shook the lowest forms. Forms with a neighbour of another element in the vacancy, and the guest at that neighbour's site, were also sought. r²SCAN screened the unlike low ones by single points, and relaxed the likeliest. A lower form can be missed, and the guest meets no other defect or guest. Twenty random cases were searched again, harder and from another seed but with the same potentials. They gave no lower interstitial, and one trap that was 0.04 eV lower. ", "definitions": "A solution energy is that of putting one guest atom in the crystal, in the lowest form found, and is positive where that costs energy. It's static unless it has the zero-point energies, of the guest and the gas alone. At a vacancy the guest may take the empty site or lie beside it, and the removed atom joins its own pure element (hexagonal close-packed Co; hexagonal close-packed Ti), so those energies are lower in a crystal that is poor in that element, and the sites are not for one equilibrium. A binding energy is that gained when an interstitial guest meets a vacancy that is already there. A solubility is the guests per host atom in equilibrium with 1 bar of each named gas, for an ideal gas and guests that don't meet. Above about −2 it only says how far the guest's activity must fall for the solution to be dilute, and any compound that the guest forms with the host would cap it. Values at a temperature count the guest's own harmonic vibrations and its equivalent places, but not the host's vibrations, expansion, melting or changes of phase, which can be worth a decade or two. A relaxation volume is the defect's swelling of the crystal at a fixed shape: the rise in the cell's pressure times its volume, over the bulk modulus for an even scaling of the perfect crystal. A free crystal's can differ much where the crystal is anisotropic or its atoms shift under pressure, and a small one even in sign. The strain energy is roughly what the even swelling would release, and hasn't been taken off.", "known_errors": "We found no sound measurement for this sort of guest and host, so these values are unchecked. In tests, a still finer mesh moved solution and binding energies by up to 0.07 eV (6%) in eight cases, harder datasets at 600 eV by up to 0.04 eV (1%) in six, and a self-consistent density moved five solution energies by up to 0.03 eV (1%). Seventeen metals' vacancies were within 3% of a second program's. The fine mesh's own correction can be 0.6 eV (20 to 60%), so the other methods, which borrow it, aren't wholly independent. The cell's size wasn't tested. Relaxation volumes come from the coarse mesh, and were up to 12% off for five interstitials, and probably about 20% for copper's vacancy, though one doubtful test gave 50%.", "doubts": ["Some of these results are doubtful; see the notes after them."], "host": {"name": "CoTi", "structure": "CsCl type", "space_group": "Pm-3m (221)", "r²SCAN lattice constants, Å": [2.954, 2.954, 2.954], "r²SCAN bulk modulus, under a uniform stretch with no relaxation, GPa": 197, "supercell": "108 sites, about 13 Å or more from their images", "formation energy, eV per atom": {"r²SCAN": -0.28, "r²SCAN+rVV10": -0.28, "PBEsol": -0.41, "RPBE": -0.35}, "r²SCAN mean Bader charges, e": {"Co": -1.3, "Ti": 1.3}}, "forms": {"as an interstitial": {"solution energy, eV": {"from diamond": {"static": {"r²SCAN": -1.22, "r²SCAN+rVV10": -1.16, "PBEsol": -0.8, "RPBE": -0.85}}, "from CH₄, leaving H₂": {"static": {"r²SCAN": 0.13, "r²SCAN+rVV10": 0.06, "PBEsol": 0.49, "RPBE": 0.6}, "with zero-point energies": {"r²SCAN": -0.42, "r²SCAN+rVV10": -0.49, "PBEsol": -0.04, "RPBE": 0.07}}}, "agreement": "r²SCAN, r²SCAN+rVV10, PBEsol and RPBE put the static solution energy from diamond from -1.22 to -0.80 eV, a spread of 34% of r²SCAN's value.", "log₁₀ of the solubility in this form": {"under CH₄ and H₂": {"100 °C": {"r²SCAN": 8.8, "r²SCAN+rVV10": 9.8, "PBEsol": 3.7, "RPBE": 2.2}, "400 °C": {"r²SCAN": 7.2, "r²SCAN+rVV10": 7.8, "PBEsol": 4.4, "RPBE": 3.6}, "800 °C": {"r²SCAN": 6.7, "r²SCAN+rVV10": 7.1, "PBEsol": 5.0, "RPBE": 4.4}}}, "r²SCAN's lowest form": {"form": "The guest lies 1.48 Å from the nearest site, which is one of Co.", "guest's nearest atoms' distances, Å": {"Co": [1.9, 1.9], "Ti": [2.05, 2.05, 2.05, 2.05]}, "guest's Bader charge, e": -1.64, "guest's Bader volume, Å³": 10.1, "quanta of the guest's vibrations, meV": [77, 77, 86], "relaxation volume, Å³": 10.3, "strain energy of the fixed cell, eV": 0.05, "atoms around the guest (x y z from it, Å)": "Co 0.00 0.00 1.90; Co 0.00 0.00 -1.90; Ti -1.45 -1.45 0.00; Ti 1.45 1.45 0.00; Ti -1.45 1.45 0.00; Ti 1.45 -1.45 0.00; Co -3.06 0.00 -1.49; Co 0.00 -3.06 -1.49; Co -3.06 0.00 1.49; Co 0.00 -3.06 1.49; Co 3.06 0.00 -1.49; Co 0.00 3.06 -1.49; Co 3.06 0.00 1.49; Co 0.00 3.06 1.49"}}, "at the Co vacancy": {"lone vacancy's formation energy, eV": {"r²SCAN": 0.8, "r²SCAN+rVV10": 0.88, "PBEsol": 1.18, "RPBE": 1.04}, "solution energy, with the making of the vacancy, eV": {"from diamond": {"static": {"r²SCAN": -0.37, "r²SCAN+rVV10": -0.23, "PBEsol": 0.49, "RPBE": 0.3}}, "from CH₄, leaving H₂": {"static": {"r²SCAN": 0.98, "r²SCAN+rVV10": 0.99, "PBEsol": 1.78, "RPBE": 1.74}, "with zero-point energies": {"r²SCAN": 0.43, "r²SCAN+rVV10": 0.44, "PBEsol": 1.25, "RPBE": 1.21}}}, "binding energy, eV": {"static": {"r²SCAN": -0.05, "r²SCAN+rVV10": -0.05, "PBEsol": -0.11, "RPBE": -0.11}, "with zero-point energies": {"r²SCAN": -0.05, "r²SCAN+rVV10": -0.04, "PBEsol": -0.11, "RPBE": -0.11}}, "agreement": "r²SCAN, r²SCAN+rVV10, PBEsol and RPBE put the static binding energy from -0.11 to -0.05 eV, a spread of 120% of r²SCAN's value.", "note": "The guest is hardly bound, or repelled, at the places tried near that vacancy, and one further off may bind it more.", "in r²SCAN": {"form": "The guest lies 1.47 Å from the nearest site, which is one of Co. Site with no atom of its own within 0.7 Å: Co (3.3 Å from the guest).", "guest's nearest atoms' distances, Å": {"Co": [1.88, 1.9], "Ti": [2.05, 2.05, 2.06, 2.07]}, "guest's Bader charge, e": -1.65, "guest's Bader volume, Å³": 10.3, "quanta of the guest's vibrations, meV": [75, 76, 87], "relaxation volume, Å³": 7.8, "strain energy of the fixed cell, eV": 0.03, "atoms around the guest (x y z from it, Å)": "Co -0.07 -0.01 1.88; Co -0.10 0.08 -1.90; Ti 1.44 -1.46 0.00; Ti 1.46 1.44 0.02; Ti -1.44 -1.47 0.00; Ti -1.46 1.47 0.00; Co -0.02 3.04 -1.48; Co 3.01 -0.02 -1.57; Co -3.03 0.03 -1.52; Co -3.04 0.00 1.53; Co -0.03 3.07 1.48; Co -0.01 -3.09 -1.44; Co -0.07 -3.07 1.52"}}, "at the Ti vacancy": {"lone vacancy's formation energy, eV": {"r²SCAN": 1.05, "r²SCAN+rVV10": 1.18, "PBEsol": 1.6, "RPBE": 1.43}, "solution energy, with the making of the vacancy, eV": {"from diamond": {"static": {"r²SCAN": 0.0, "r²SCAN+rVV10": 0.14, "PBEsol": 0.67, "RPBE": 0.51}}, "from CH₄, leaving H₂": {"static": {"r²SCAN": 1.34, "r²SCAN+rVV10": 1.36, "PBEsol": 1.96, "RPBE": 1.96}, "with zero-point energies": {"r²SCAN": 0.8, "r²SCAN+rVV10": 0.81, "PBEsol": 1.43, "RPBE": 1.43}}}, "binding energy, eV": {"static": {"r²SCAN": -0.17, "r²SCAN+rVV10": -0.12, "PBEsol": 0.13, "RPBE": 0.07}, "with zero-point energies": {"r²SCAN": -0.17, "r²SCAN+rVV10": -0.12, "PBEsol": 0.13, "RPBE": 0.07}}, "agreement": "r²SCAN, r²SCAN+rVV10, PBEsol and RPBE put the static binding energy from -0.17 to 0.13 eV, a spread of 176% of r²SCAN's value, and differ on its sign.", "note": "The guest is hardly bound, or repelled, at the places tried near that vacancy, and one further off may bind it more.", "the lone vacancy, in r²SCAN": "Its lowest form found isn't the plain one. Site with no atom of its own within 0.7 Å: Co (2.6 Å from the emptied site). An atom of Co (0.1 Å from the emptied site) stands on a site of Ti.", "in r²SCAN": {"form": "The guest lies 1.45 Å from the nearest site, which is one of Co. Site with no atom of its own within 0.7 Å: Co (3.2 Å from the guest). An atom of Co (5.6 Å from the guest) stands on a site of Ti.", "guest's nearest atoms' distances, Å": {"Co": [1.88, 1.91], "Ti": [2.05, 2.05, 2.06, 2.06]}, "guest's Bader charge, e": -1.65, "guest's Bader volume, Å³": 10.3, "quanta of the guest's vibrations, meV": [75, 76, 86], "relaxation volume, Å³": 1.5, "strain energy of the fixed cell, eV": 0.0, "atoms around the guest (x y z from it, Å)": "Co -0.06 0.09 1.88; Co 0.05 0.01 -1.91; Ti -1.44 -1.46 0.00; Ti -1.45 1.45 -0.05; Ti 1.45 -1.45 0.00; Ti 1.49 1.42 -0.03; Co 0.00 2.99 1.50; Co 0.04 3.01 -1.53; Co -3.01 0.01 -1.55; Co 0.02 -3.05 -1.47; Co 0.03 -3.10 1.44; Co 3.11 -0.01 1.47; Co 3.08 0.01 -1.54"}}}, "notes_on_the_results": {"doubts": ["With spin, both r²SCAN and PBEsol make this crystal ferromagnetic, which may well be an error of theirs. These runs leave that out.", "With the guest at the Ti vacancy the whole cell distorts (its far half by 0.11 Å), so its energy may depend much on the cell's size.", "With the Ti vacancy alone the whole cell distorts (its far half by 0.10 Å), so its energy may depend much on the cell's size."]}, "run_times": ["a perfect crystal, relaxed in r²SCAN in VASP, 5 runs (2 atoms): 68 to 251 s each on 32 vCPUs (AMD EPYC).", "a perfect crystal, relaxed in PBEsol in VASP, 4 runs (2 atoms): 37 to 151 s each on 32 vCPUs (AMD EPYC, Intel Xeon).", "a perfect crystal, relaxed in RPBE in VASP, 4 runs (2 atoms): 35 to 172 s each on 32 vCPUs (AMD EPYC, Intel Xeon).", "a perfect crystal, relaxed in r²SCAN+rVV10 in VASP, 4 runs (2 atoms): 68 to 262 s each on 32 vCPUs (AMD EPYC).", "a reference gas, relaxed in r²SCAN in VASP, with its vibrations, 2 runs (2 to 5 atoms): 197 to 443 s each on 16 vCPUs (AMD EPYC).", "a reference gas, relaxed in PBEsol in VASP, with its vibrations, 2 runs (2 to 5 atoms): 195 to 223 s each on 16 vCPUs (AMD EPYC).", "a reference gas, relaxed in RPBE in VASP, with its vibrations, 2 runs (2 to 5 atoms): 90 to 269 s each on 16 vCPUs (AMD EPYC, Intel Xeon).", "a reference gas, relaxed in r²SCAN+rVV10 in VASP, with its vibrations, 2 runs (2 to 5 atoms): 550 to 2,214 s each on 16 vCPUs (AMD EPYC).", "single points in r²SCAN and r²SCAN+rVV10 in VASP, with Bader charges by critic2, and r²SCAN's levels on the fine mesh, 7 runs (107 to 109 atoms): 4,336 to 19,613 s each on 32 vCPUs (AMD EPYC, Intel Xeon).", "a PBEsol single point in VASP, on the coarse mesh, 7 runs (107 to 109 atoms): 1,580 to 1,822 s each on 16 vCPUs (AMD EPYC, Intel Xeon).", "a RPBE single point in VASP, on the coarse mesh, 7 runs (107 to 109 atoms): 1,286 to 2,015 s each on 16 vCPUs (AMD EPYC, Intel Xeon).", "a search for forms and paths with the learned potential PET-OMat-S 1.0, which only proposes structures (109 atoms): 554 s on 8 vCPUs (AMD EPYC).", "a search for forms and paths with the learned potential PET-MAD-S 1.6, which only proposes structures (109 atoms): 1,422 s on 8 vCPUs (AMD EPYC).", "the choice of the next runs, with any further paths from the learned potential PET-OMat-S 1.0, 7 runs: 3 to 7 s each on 4 vCPUs (AMD EPYC, Intel Xeon).", "a r²SCAN single point in VASP, to screen a proposed structure, 67 runs (107 to 109 atoms): 1,266 to 4,701 s each on 16 vCPUs (AMD EPYC, Intel Xeon).", "a r²SCAN relaxation in VASP, with the guest's force constants, 10 runs (108 to 109 atoms): 3,470 to 12,090 s each on 32 vCPUs (AMD EPYC, Intel Xeon).", "a r²SCAN search for a saddle in VASP, with the guest's force constants and a descent to its ends, 3 runs (109 atoms): 8,494 to 22,759 s each on 32 vCPUs (AMD EPYC, Intel Xeon).", "PBEsol single points in VASP, with and without spin, 4 runs (108 to 109 atoms): 4,743 to 5,129 s each on 16 vCPUs (AMD EPYC, Intel Xeon).", "a search for single sites' forms with the learned potential PET-MAD-S 1.6, which only proposes structures, 2 runs (107 atoms): 368 to 523 s each on 4 vCPUs (AMD EPYC).", "a search for single sites' forms with the learned potential PET-OMat-S 1.0, which only proposes structures, 2 runs (107 atoms): 282 to 311 s each on 4 vCPUs (AMD EPYC).", "a r²SCAN relaxation in VASP, 3 runs (107 atoms): 1,769 to 8,764 s each on 32 vCPUs (Intel Xeon).", "a search for the guest's forms at a vacancy with the learned potential PET-OMat-S 1.0, which only proposes structures, 4 runs (108 atoms): 138 to 287 s each on 8 vCPUs (AMD EPYC).", "a search for the guest's forms at a vacancy with the learned potential PET-MAD-S 1.6, which only proposes structures, 2 runs (108 atoms): 239 to 262 s each on 8 vCPUs (AMD EPYC, Intel Xeon)."]}